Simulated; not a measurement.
{"material": "Pm-3m TbMg(110) on I-42d AgGaS₂(101)", "family": "metals on semiconductors and insulators", "design": {"substrate": "AgGaS2", "film": "TbMg", "fit": 1}, "method": "One abrupt interface between two stoichiometric slabs in vacuum, at 0 K, with the film strained to the substrate. Each crystal was relaxed beforehand in r²SCAN+rVV10 in VASP. The learned potential PET-MAD ranked its faces and endings, and with D3 chose the arrangement, and but for a ferromagnet set the film's thinning and inner displacements and each slab's far face, which DFT holds as they are. r²SCAN+rVV10 in our DFT code (PAW, 480 eV, dipole correction) relaxed up to 6 Å on each side of the interface, and the same atoms of each slab alone, for up to three pairs of endings. The values are those of the pair with the highest work of separation less what its two cuts cost in the potential. Band edges are those of the unstrained bulk crystals in HSE06, plus any spin–orbit shift from r²SCAN in VASP, lined up by the atoms' potentials in each slab's middle, and followed to the interface along any field there.", "check_against_measurements": {"summary": "The barriers were compared with published measurements on 249 pairs, whatever face was measured and with a pair's two barriers related by its measured gap, and were 0.45 eV off for electrons and 0.53 for holes (root mean square), with the largest misses on wide gaps. Their differences between two substrates under one metal beat predicting none, though for electrons only narrowly without the gaps of over 5 eV, but those between two metals on one substrate didn't: they were 0.44 eV off against 0.38, though 70% of those measured at 0.2 eV or more had the right sign. The works were compared with those of 62 pairs, mostly from liquid drops on ceramics or glass and then raised by 28% (the median by which the solid metals' calculated surface energies exceed their liquids' measured surface tensions), and were 0.76 J/m² too high on average, most of all on nitrides, SiC and diamond, and their differences were worse than predicting none (1.04 against 0.54 J/m²). The dipole is unchecked. Where two metals' barriers were calculated to differ by 0.65 eV or more, the measured difference was typically a third of that, so a ranking of metals is the calculation's, and may not hold in real contacts. The 25 electron barriers that were calculated at 0.6 eV or less, with 1.5 eV or more for holes, were 0.5 eV too low on average. About a fifth of the library was added after this comparison: most of its magnets, ordered alloys and semimetals, every crystal of over 24 atoms, and those with Pr, Nd or a noble gas. Eleven electron barriers with those metals, seven of them Cr's, were then 0.77 eV off, or 0.43 without Cr on BN, which was 2.2 eV too low. Three more were stopped unfinished.", "properties": {"electron barrier": {"bar": "missed, with an error in a change of substrate of 0.63 eV, against a bar of 0.40 and 1.31 for predicting no change", "least_change_taken_as_resolved": "0.65 eV"}, "hole barrier": {"bar": "missed, with an error in a change of substrate of 0.80 eV, against a bar of 0.40 and 1.71 for predicting no change", "least_change_taken_as_resolved": "0.8 eV"}}, "failed": {"a barrier's change between two metals on one substrate": "an error of 0.44 eV, against a bar of 0.40 and 0.38 for predicting no change", "work of separation": "an error in a change of 1.04 J/m², against a bar of 0.45 and 0.54 for predicting no change"}}, "warnings": ["The 4f electrons of Tb are held in the core, as for a trivalent atom.", "Nothing tests whether the two crystals would react, or whether this interface could be grown. Other faces, endings or oxygen contents can give very different values."], "caution": "Some of these results are doubtful; see the notes after them.", "substrate": {"formula": "AgGaS2", "space_group": "I-42d", "lattice_lengths_A": [5.735, 5.735, 10.313], "face": "(101)", "cells_in_the_ending": 1, "outer_planes_before_relaxing": "S, Ga at 0.4 Å, S at 1.1 Å, Ga at 1.7 Å", "hse06_gap_eV": 2.27, "spin_orbit_coupling_included": true, "bare_ionisation_energy_eV": 6.58, "bare_electron_affinity_eV": 4.31}, "film": {"formula": "TbMg", "space_group": "Pm-3m", "lattice_lengths_A": [3.788, 3.788, 3.788], "face": "(110)", "cells_in_the_ending": 1, "outer_planes_before_relaxing": "TbMg, TbMg at 2.7 Å", "bare_work_function_eV": 3.66}, "fit": "5 cells of TbMg(110) on 3 of AgGaS₂(101), with [1-1-1] along [11-1], in 101.5 Å² and 170 atoms; the film is strained by +4.0% and −3.9% in the plane and −0.7% along its normal", "values": {"electron_barrier_eV": 0.35, "hole_barrier_eV": 1.92, "work_of_separation_J_per_m2": 2.1, "shortest_distance_across_A": 2.55, "interface_dipole_eV": -1.0}, "standard_errors": {}, "definitions": {"electron_barrier_eV": "The substrate's conduction edge less the Fermi level.", "hole_barrier_eV": "The Fermi level less the substrate's valence edge.", "work_of_separation_J_per_m2": "The energy to part the interface into two relaxed slabs, with the film still strained.", "shortest_distance_across_A": "The shortest distance between an atom of the substrate and one of the film.", "interface_dipole_eV": "How far joining raises the film's levels against the substrate's, from where a common vacuum level puts them."}, "search": ["the learned potential PET-MAD, with D3's dispersion, relaxed 32 placings of 2 pairs of endings, and has a work of separation of 2.07 J/m² for this one", "AgGaS₂ ends, before relaxing and in one cell of its face, in S, Ga at 0.4 Å, S at 1.1 Å, Ga at 1.7 Å", "TbMg ends, before relaxing and in one cell of its face, in TbMg, TbMg at 2.7 Å", "the potential has no spin, and was given Y in place of Tb"], "other_endings": ["in the same DFT with AgGaS₂ ending in Ag, S at 0.6 Å, Ag at 1.3 Å, S at 2.1 Å, which ranks 0.08 J/m² behind: electron barrier 0.56 eV, hole barrier 1.71 eV, dipole −0.84 eV and work of separation 2.01 J/m²"], "bonding": "shortest distance across 2.55 Å (Mg–Ga, the film's atom first); contacts within 1.17 times their covalent radii and 0.7 Å of both atoms' shortest: Mg–Ga 3.0 per nm² at 2.55–2.91 Å, Mg–S 3.0 per nm² at 2.55–2.64 Å, Tb–S 10.8 per nm² at 2.63–3.15 Å, Tb–Ga 3.9 per nm² at 2.83–3.31 Å", "structure": {"cell_A": [[-2.867, 5.9, 0.0], [-14.337, -5.9, 0.0], [0.0, 0.0, 50.4]], "symbols": "Ag S Ag S Ga S Ga S Ag S Ag S Ga S Ga S Ag S Ag S Ga S Ga S Ag S Ag S Ga S Ga S Ag S Ag S Ga S Ga S Ag S Ag S Ga S Ga S Ag S Ag S Ga S Ga S Ag S Ag S Ga S Ga S Ag S Ag S Ga S Ga S Ag S Ag S Ga S Ga S Ag S Ag S Ga S Ga S Ag S Ag S Ga S Ga S Ag S Ag S Ga S Ga S Ag S Ag S Ga S Ga S Ag S Ag S Ga S Ga S Tb Mg Tb Mg Tb Mg Tb Mg Tb Mg Tb Mg Tb Mg Tb Mg Tb Mg Tb Mg Tb Mg Tb Mg Tb Mg Tb Mg Tb Mg Tb Mg Tb Mg Tb Mg Tb Mg Tb Mg Tb Mg Tb Mg Tb Mg Tb Mg Tb Mg", "substrate_atoms": 120, "positions_from_the_learned_potential_A": [[-5.92, -1.62, 7.6], [-2.0, -0.21, 7.14], [-6.02, 1.11, 8.39], [-7.05, 3.37, 8.92], [-2.79, -0.69, 9.18], [-9.79, 1.09, 9.91], [-8.61, 2.94, 10.56], [-4.31, 4.65, 10.98], [-5.72, 0.66, 11.78], [-7.39, 2.48, 12.42], [-5.73, 4.3, 13.05], [-10.04, 0.33, 13.87], [-8.6, 2.05, 14.3], [-4.08, 3.87, 14.93], [-5.73, -0.21, 15.56], [-7.17, 1.51, 15.99], [-5.73, 3.44, 16.81], [-4.52, -0.64, 17.44], [-8.6, 1.19, 18.06], [-4.3, 3.12, 18.88], [-5.73, -1.07, 19.32], [-6.95, 0.76, 19.94], [-5.73, 2.58, 20.57], [-4.3, -1.6, 21.01], [-8.6, 0.33, 21.82], [-10.25, 2.15, 22.45], [-5.73, -1.93, 23.07], [-7.17, 0.0, 23.89], [-5.73, 1.72, 24.33], [-6.95, 3.54, 24.95], [-2.87, -0.53, 25.58], [-10.04, 1.18, 26.09], [-8.69, 3.21, 26.84], [-4.48, 5.09, 27.43], [-5.79, 0.94, 28.29], [-7.08, 3.12, 28.91], [-2.82, -1.06, 29.33], [-10.34, -0.39, 30.63], [-7.0, 1.69, 30.72], [-3.99, 4.77, 30.89], [-3.05, 4.28, 7.6], [-13.47, -0.21, 7.14], [-14.62, -4.79, 8.39], [-15.65, -2.53, 8.92], [-14.26, -0.69, 9.18], [-4.06, 1.09, 9.91], [-2.87, 2.94, 10.56], [-12.91, -1.25, 10.98], [-14.32, -5.24, 11.78], [-1.65, 2.48, 12.42], [-14.34, -1.6, 13.05], [-4.3, 0.33, 13.87], [-2.87, 2.05, 14.3], [-12.69, -2.03, 14.93], [-2.87, 5.69, 15.56], [-1.43, 1.51, 15.99], [-14.34, -2.46, 16.81], [-15.99, -0.64, 17.44], [-2.87, 1.19, 18.06], [-12.9, -2.78, 18.88], [-2.87, 4.83, 19.32], [-1.22, 0.76, 19.94], [-14.34, -3.32, 20.57], [-15.77, -1.6, 21.01], [-2.87, 0.33, 21.82], [-4.52, 2.15, 22.45], [-2.87, 3.97, 23.07], [-1.43, 0.0, 23.89], [-14.34, -4.18, 24.33], [-15.55, -2.36, 24.95], [-14.34, -0.53, 25.58], [-4.43, 1.08, 26.1], [-3.16, 3.17, 26.5], [-13.01, -1.01, 27.4], [-14.1, -5.09, 28.16], [-1.55, 2.61, 28.44], [-14.36, -1.74, 29.03], [-4.1, 0.66, 30.34], [-2.07, 2.33, 30.61], [-13.44, -2.85, 30.84], [-11.65, -1.62, 7.6], [-7.73, -0.21, 7.14], [-11.75, 1.11, 8.39], [-9.92, -2.53, 8.92], [-8.52, -0.69, 9.18], [-12.66, -4.81, 9.91], [-11.47, -2.96, 10.56], [-7.18, -1.25, 10.98], [-11.45, 0.66, 11.78], [-10.25, -3.42, 12.42], [-8.6, -1.6, 13.05], [-15.77, 0.33, 13.87], [-11.47, -3.85, 14.3], [-6.95, -2.03, 14.93], [-11.47, -0.21, 15.56], [-12.9, 1.51, 15.99], [-8.6, -2.46, 16.81], [-10.25, -0.64, 17.44], [-11.47, -4.71, 18.06], [-7.17, -2.78, 18.88], [-11.47, -1.07, 19.32], [-12.69, 0.76, 19.94], [-8.6, -3.32, 20.57], [-10.04, -1.6, 21.01], [-14.34, 0.33, 21.82], [-13.12, -3.75, 22.45], [-11.47, -1.93, 23.07], [-12.9, 0.0, 23.89], [-11.47, 1.72, 24.33], [-9.82, -2.36, 24.95], [-8.6, -0.53, 25.58], [-12.89, -4.74, 26.0], [-11.47, -2.83, 26.75], [-7.49, -0.85, 27.59], [-11.09, 0.55, 28.34], [-9.92, -3.43, 28.65], [-8.79, -1.6, 29.32], [-15.28, 0.15, 29.85], [-10.89, -4.07, 30.61], [-7.18, -2.12, 30.88], [-10.21, 1.74, 43.2], [-13.36, 1.16, 43.26], [-9.64, -2.97, 40.67], [-11.07, -0.02, 40.64], [-10.21, 1.75, 38.01], [-13.37, 1.16, 38.01], [-9.61, -2.86, 35.48], [-11.12, 0.07, 35.27], [-10.12, 1.64, 32.43], [-13.28, 1.22, 33.14], [-11.93, -1.8, 43.2], [-15.08, -2.38, 43.26], [-14.22, -0.61, 40.67], [-12.79, -3.56, 40.64], [-11.93, -1.79, 38.01], [-15.09, -2.38, 38.01], [-14.23, -0.7, 35.41], [-12.76, -3.66, 35.17], [-11.84, -1.77, 32.6], [-15.07, -2.49, 32.88], [-13.65, -5.34, 43.2], [-2.46, -0.02, 43.26], [-1.61, 1.75, 40.67], [-3.04, 4.7, 40.64], [-13.65, -5.33, 38.01], [-2.47, -0.02, 38.01], [-1.62, 1.7, 35.43], [-3.02, 4.71, 35.2], [-13.59, -5.39, 32.25], [-2.43, -0.07, 32.82], [-3.9, 2.92, 43.2], [-7.05, 2.34, 43.26], [-6.2, 4.11, 40.67], [-4.76, 1.16, 40.64], [-3.9, 2.93, 38.01], [-7.06, 2.34, 38.01], [-6.18, 4.23, 35.45], [-4.87, 1.18, 35.29], [-3.96, 2.83, 32.69], [-7.08, 2.42, 33.21], [-5.62, -0.62, 43.2], [-8.77, -1.2, 43.26], [-7.92, 0.57, 40.67], [-6.48, -2.38, 40.64], [-5.62, -0.61, 38.01], [-8.78, -1.2, 38.01], [-7.97, 0.47, 35.44], [-6.43, -2.42, 35.2], [-5.66, -0.46, 32.34], [-8.71, -1.31, 32.8]], "relaxed_positions_A": [[-5.92, -1.62, 7.6], [-2.0, -0.21, 7.14], [-6.02, 1.11, 8.39], [-7.05, 3.37, 8.92], [-2.79, -0.69, 9.18], [-9.79, 1.09, 9.91], [-8.61, 2.94, 10.56], [-4.31, 4.65, 10.98], [-5.72, 0.66, 11.78], [-7.39, 2.48, 12.42], [-5.73, 4.3, 13.05], [-10.04, 0.33, 13.87], [-8.6, 2.05, 14.3], [-4.08, 3.87, 14.93], [-5.73, -0.21, 15.56], [-7.17, 1.51, 15.99], [-5.73, 3.44, 16.81], [-4.52, -0.64, 17.44], [-8.6, 1.19, 18.06], [-4.3, 3.12, 18.88], [-5.73, -1.07, 19.32], [-6.95, 0.76, 19.94], [-5.73, 2.58, 20.57], [-4.3, -1.6, 21.01], [-8.6, 0.33, 21.82], [-10.25, 2.15, 22.45], [-5.73, -1.93, 23.07], [-7.17, 0.0, 23.89], [-5.73, 1.72, 24.33], [-6.95, 3.54, 24.95], [-2.87, -0.53, 25.58], [-10.05, 1.17, 26.07], [-8.7, 3.21, 26.86], [-4.48, 5.11, 27.41], [-5.71, 0.95, 28.27], [-7.04, 3.07, 28.89], [-2.81, -1.07, 29.33], [-10.3, -0.39, 30.62], [-6.86, 1.86, 30.83], [-3.96, 4.71, 30.84], [-3.05, 4.28, 7.6], [-13.47, -0.21, 7.14], [-14.62, -4.79, 8.39], [-15.65, -2.53, 8.92], [-14.26, -0.69, 9.18], [-4.06, 1.09, 9.91], [-2.87, 2.94, 10.56], [-12.91, -1.25, 10.98], [-14.32, -5.24, 11.78], [-1.65, 2.48, 12.42], [-14.34, -1.6, 13.05], [-4.3, 0.33, 13.87], [-2.87, 2.05, 14.3], [-12.69, -2.03, 14.93], [-2.87, 5.69, 15.56], [-1.43, 1.51, 15.99], [-14.34, -2.46, 16.81], [-15.99, -0.64, 17.44], [-2.87, 1.19, 18.06], [-12.9, -2.78, 18.88], [-2.87, 4.83, 19.32], [-1.22, 0.76, 19.94], [-14.34, -3.32, 20.57], [-15.77, -1.6, 21.01], [-2.87, 0.33, 21.82], [-4.52, 2.15, 22.45], [-2.87, 3.97, 23.07], [-1.43, 0.0, 23.89], [-14.34, -4.18, 24.33], [-15.55, -2.36, 24.95], [-14.34, -0.53, 25.58], [-4.41, 1.09, 26.06], [-3.13, 3.16, 26.61], [-13.04, -0.99, 27.4], [-14.1, -5.04, 28.12], [-1.55, 2.6, 28.52], [-14.39, -1.71, 29.05], [-4.11, 0.63, 30.33], [-1.95, 2.14, 30.73], [-13.41, -2.77, 30.85], [-11.65, -1.62, 7.6], [-7.73, -0.21, 7.14], [-11.75, 1.11, 8.39], [-9.92, -2.53, 8.92], [-8.52, -0.69, 9.18], [-12.66, -4.81, 9.91], [-11.47, -2.96, 10.56], [-7.18, -1.25, 10.98], [-11.45, 0.66, 11.78], [-10.25, -3.42, 12.42], [-8.6, -1.6, 13.05], [-15.77, 0.33, 13.87], [-11.47, -3.85, 14.3], [-6.95, -2.03, 14.93], [-11.47, -0.21, 15.56], [-12.9, 1.51, 15.99], [-8.6, -2.46, 16.81], [-10.25, -0.64, 17.44], [-11.47, -4.71, 18.06], [-7.17, -2.78, 18.88], [-11.47, -1.07, 19.32], [-12.69, 0.76, 19.94], [-8.6, -3.32, 20.57], [-10.04, -1.6, 21.01], [-14.34, 0.33, 21.82], [-13.12, -3.75, 22.45], [-11.47, -1.93, 23.07], [-12.9, 0.0, 23.89], [-11.47, 1.72, 24.33], [-9.82, -2.36, 24.95], [-8.6, -0.53, 25.58], [-12.87, -4.71, 25.97], [-11.46, -2.8, 26.82], [-7.48, -0.83, 27.57], [-11.1, 0.56, 28.36], [-9.9, -3.42, 28.67], [-8.76, -1.6, 29.34], [-15.33, 0.19, 29.83], [-10.89, -4.1, 30.63], [-7.15, -2.12, 30.88], [-10.21, 1.75, 43.23], [-13.36, 1.16, 43.29], [-9.63, -2.97, 40.69], [-11.06, -0.02, 40.66], [-10.21, 1.75, 38.04], [-13.36, 1.16, 38.04], [-9.63, -2.82, 35.5], [-11.13, 0.1, 35.29], [-10.11, 1.64, 32.45], [-13.32, 1.2, 33.15], [-11.93, -1.79, 43.23], [-15.08, -2.38, 43.29], [-14.22, -0.61, 40.69], [-12.78, -3.56, 40.66], [-11.93, -1.79, 38.04], [-15.09, -2.38, 38.04], [-14.25, -0.67, 35.47], [-12.79, -3.64, 35.16], [-11.79, -1.76, 32.65], [-15.02, -2.25, 32.87], [-13.65, -5.33, 43.23], [-2.46, -0.02, 43.29], [-1.61, 1.75, 40.69], [-3.04, 4.7, 40.66], [-13.65, -5.33, 38.04], [-2.47, -0.02, 38.04], [-1.62, 1.68, 35.41], [-3.03, 4.7, 35.16], [-13.75, -5.29, 32.21], [-2.49, -0.3, 32.78], [-3.9, 2.93, 43.23], [-7.05, 2.34, 43.29], [-6.19, 4.11, 40.69], [-4.76, 1.16, 40.66], [-3.9, 2.93, 38.04], [-7.06, 2.34, 38.04], [-6.19, 4.29, 35.49], [-4.89, 1.23, 35.34], [-3.93, 2.74, 32.67], [-7.08, 2.5, 33.28], [-5.62, -0.61, 43.23], [-8.77, -1.2, 43.29], [-7.91, 0.57, 40.69], [-6.48, -2.38, 40.66], [-5.62, -0.61, 38.04], [-8.78, -1.2, 38.04], [-7.98, 0.44, 35.47], [-6.45, -2.41, 35.22], [-5.71, -0.39, 32.39], [-8.69, -1.35, 32.82]], "largest_force_eV_per_A": 0.056}, "notes_on_the_results": {"known_limit": "The crystals have begun to react or mix, which the values include, where atoms have lost at least half of their shortest bonds to their own crystal and are bonded to the other: 1 Ga of AgGaS₂ (from S to Mg) and 2 S of AgGaS₂ (from Ga to Mg). Against measurements of liquid metals on crystals with a gap, this method's works of separation did worse than predicting no change. They are those of ideal, clean faces, and can be many times the measured ones, above all on diamond, SiC and nitrides. Where our DFT code holds a lanthanide's 4f shell in the core, it uses pslibrary's PAW files with an added f projector. That projector was set by agreement with VASP, so a repeat in VASP isn't wholly independent. Where a line on other endings gives only their values, their warnings weren't printed. Such an ending may have a field, charge in its bands, next to no gap or rearranged atoms, as about half of those in a test of junctions did. Our DFT code often warns that a k-mesh, which is shifted off Γ, lacks the crystal's symmetry. For 107 bulk crystals with that warning, the HSE06 gaps were within 0.1 eV of VASP's. Its effect on the slabs is untested.", "warnings": ["The interface has rearranged, moving an atom of Ga in AgGaS₂ by 1.8 Å. The work includes that, and another search could end elsewhere."]}, "run_times": ["structure search with the learned potential PET-MAD and D3 (170 atoms): 341 s on 16 vCPUs (Intel Xeon).", "r²SCAN+rVV10 potentials and edges of a bulk crystal in our DFT code (8 atoms): 6 s on 16 vCPUs (AMD EPYC).", "HSE06 band edges of a bulk crystal in our DFT code (8 atoms): 11 s on 16 vCPUs (AMD EPYC).", "r²SCAN+rVV10 relaxation of a slab in our DFT code, 5 runs (50 to 170 atoms): 64 to 1,442 s each on 16 vCPUs (AMD EPYC, Intel Xeon).", "r²SCAN+rVV10 single point of a slab in our DFT code, 5 runs (50 to 170 atoms): 82 to 580 s each on 16 vCPUs (AMD EPYC, Intel Xeon)."]}